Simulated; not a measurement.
{"formula": "CaSi2O5", "space_group": "C2/c", "property": "effective masses", "method": {"name": "r²SCAN without spin–orbit coupling or phonons, as the bare bands' conductivity masses, averaged over each edge's carriers at 300 K", "program": "The DFT code and BoltzTraP2 26.3.1", "known_error": "We have no test on bands as narrow as its holes', whose masses depend strongly on the functional, and whose real carriers often hop as small polarons, while in our tests the electrons' masses of 12 semiconductors were 8% off HSE06's."}, "notes": ["A carrier's mass is the harmonic mean over directions.", "The distance to the next band is the least at one k-point, among the states within 0.1 eV of the edge.", "Coordinates of k are in the reciprocal axes of the conventional cell.", "The remaining notes are on the crystal's structure and ground state.", "The gap in r²SCAN is typically 20 to 30% too narrow, by our tests."], "values": {"electron_mass_mₑ": 0.48, "electron_masses_by_direction_mₑ": {"at 8° from [10−1]": 0.42, "across that direction": 0.51}, "electron_density_of_states_mass_mₑ": 0.47, "effective_density_of_conduction_states_at_300_K_per_cm3": 8.1e+18, "conduction_bottom_at": "Γ", "distance_to_the_next_conduction_band_eV": 1.58, "hole_mass_mₑ": 3.0, "hole_masses_by_direction_mₑ": {"at 9° from a": 1.4, "at 9° from the normal to the ab plane": 4.3, "along b": 15}, "hole_density_of_states_mass_mₑ": 6.3, "effective_density_of_valence_states_at_300_K_per_cm3": 3.9e+20, "valence_top_at": "near k = (0.43, 0, −0.19)", "distance_to_the_next_valence_band_eV": 0.1}, "structure": {"cell": {"a": 6.355, "b": 8.393, "c": 6.561, "beta": 113.35}, "sites": [["Ca", "4e", 0, 0.3286, 0.25], ["Si", "4a", 0, 0, 0], ["Si", "4e", 0, 0.6858, 0.25], ["O", "4e", 0, 0.0593, 0.25], ["O", "8f", 0.0958, 0.2003, 0.6037], ["O", "8f", 0.1977, 0.4332, 0.9129]], "relaxed_in": "r²SCAN", "starting_structure": "a guess, made by putting other elements into another crystal's structure, and relaxing or resizing it with learned potentials"}, "ground_state": {"method": "r²SCAN", "program": "dft", "energy_above_hull_meV_per_atom": 61, "magnetic_order": "none"}, "notes_on_the_results": {"notes": ["The remaining notes are on the crystal's structure and ground state.", "The crystal's relaxation began in space group P-1 with 16 atoms in the primitive cell, and ended within 0.03 Å of the higher symmetry of space group C2/c."]}, "run_times": {"this_property": ["r²SCAN single point with band energies, 5 runs (16 atoms, 72 k-points): from 8 s (bands at 295 k-points) to 19 s (bands at 320 k-points) on 16 vCPUs (AMD EPYC), summing to 57 s.", "r²SCAN single point with band energies (16 atoms, 72 k-points, bands at 1 k-point): 12 s on 4 vCPUs (AMD EPYC).", "BoltzTraP2, band interpolation and Boltzmann transport (16 atoms, 3 bands, 700 irreducible k-points): 16 s on 4 vCPUs (AMD EPYC).", "Together these used 17 vCPU-minutes."]}}